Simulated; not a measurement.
{"material": "Pm-3n Mo₃Ga(111) on P-3m1 La₂O₃(0001)", "family": "metals on semiconductors and insulators", "design": {"substrate": "La2O3", "film": "Mo3Ga", "fit": 1}, "method": "One abrupt interface between two stoichiometric slabs in vacuum, at 0 K, with the film strained to the substrate. Indices are on the axes of each space group's standard setting. Each crystal was relaxed beforehand in r²SCAN+rVV10 in VASP. The learned potential PET-MAD ranked its faces and endings, and with D3 chose the arrangement, and but for magnetic metals and some other magnets set the film's thinning and inner displacements and each slab's far face, which DFT holds as they are. r²SCAN+rVV10 in our DFT code (PAW, 480 eV, dipole correction) relaxed up to 6 Å on each side of the interface, and the same atoms of each slab alone, for up to three pairs of endings. The values are those of the pair with the highest work of separation less the cost of its two cuts, which is the potential's less what the bare slabs gain in DFT. Band edges are those of the unstrained bulk crystals in HSE06, plus any spin–orbit shift from r²SCAN in VASP, lined up by the atoms' potentials in each slab's middle, and followed to the interface along any field there.", "check_against_measurements": {"summary": "The barriers were compared with published measurements on 249 pairs, whatever face was measured and with a pair's two barriers related by its measured gap, and were 0.45 eV off for electrons and 0.53 for holes (root mean square), with the largest misses on wide gaps. Their differences between two substrates under one metal beat predicting none, though for electrons only narrowly without the gaps of over 5 eV, but those between two metals on one substrate didn't: they were 0.44 eV off against 0.38, though 70% of those measured at 0.2 eV or more had the right sign. The works were compared with those of 62 pairs, mostly from liquid drops on ceramics or glass and then raised by 28% (the median by which the solid metals' calculated surface energies exceed their liquids' measured surface tensions), and were 0.76 J/m² too high on average, most of all on nitrides, SiC and diamond, and their differences were worse than predicting none (1.04 against 0.54 J/m²). The dipole is unchecked. Where two metals' barriers were calculated to differ by 0.65 eV or more, the measured difference was typically a third of that, so a ranking of metals is the calculation's, and may not hold in real contacts. The 25 electron barriers that were calculated at 0.6 eV or less, with 1.5 eV or more for holes, were 0.5 eV too low on average. About a fifth of the library was added after this comparison: most of its magnets, ordered alloys and semimetals, every crystal of over 24 atoms, and those with Pr, Nd or a noble gas. Eleven electron barriers with those metals, seven of them Cr's, were then 0.77 eV off, or 0.43 without Cr on BN, which was 2.2 eV too low. Three more were stopped unfinished.", "properties": {"electron barrier": {"bar": "missed, with an error in a change of substrate of 0.63 eV, against a bar of 0.40 and 1.31 for predicting no change", "least_change_taken_as_resolved": "0.65 eV"}, "hole barrier": {"bar": "missed, with an error in a change of substrate of 0.80 eV, against a bar of 0.40 and 1.71 for predicting no change", "least_change_taken_as_resolved": "0.8 eV"}}, "failed": {"a barrier's change between two metals on one substrate": "an error of 0.44 eV, against a bar of 0.40 and 0.38 for predicting no change", "work of separation": "an error in a change of 1.04 J/m², against a bar of 0.45 and 0.54 for predicting no change"}}, "known_limit": "Against measurements of liquid metals on crystals with a gap, this method's works of separation did worse than predicting no change. They are those of ideal, clean faces, and can be many times the measured ones, above all on diamond, SiC and nitrides.", "warnings": ["Nothing tests how far the two crystals would react in time, or whether this interface could be grown. Other faces, endings or oxygen contents can give very different values."], "substrate": {"formula": "La2O3", "space_group": "P-3m1", "lattice_lengths_A": [3.924, 3.924, 6.077], "face": "(0001)", "cells_in_the_ending": 1, "outer_planes_before_relaxing": "O, La at 0.7 Å, O at 2.1 Å", "on_the_relaxed_bare_face": "each element's outermost atom lies at a depth of 0.0 Å for O and 0.6 Å for La", "hse06_gap_eV": 5.27, "r2scan_rvv10_gap_without_spin_orbit_coupling_eV": 4.18, "spin_orbit_coupling_included": true, "bare_ionisation_energy_eV": 6.37, "bare_electron_affinity_eV": 1.09}, "film": {"formula": "Mo3Ga", "space_group": "Pm-3n", "lattice_lengths_A": [4.935, 4.935, 4.935], "face": "(111)", "cells_in_the_ending": 1, "outer_planes_before_relaxing": "Mo₃, Ga at 0.7 Å, Mo₃ at 1.4 Å, Ga at 2.1 Å", "on_the_relaxed_bare_face": "each element's outermost atom lies at a depth of 0.0 Å for Mo and 0.6 Å for Ga", "note": "The lattice lengths are the unstrained crystal's, and the bare levels the strained film's.", "bare_work_function_eV": 4.1}, "fit": "1 cell of Mo₃Ga(111) on 3 of La₂O₃(0001), with [10-1] along [1-100], in 40.0 Å² and 81 atoms; the film is strained by −2.6% and −2.6% in the plane and +2.5% along its normal", "values": {"electron_barrier_eV": 1.43, "hole_barrier_eV": 3.85, "work_of_separation_J_per_m2": 2.71, "shortest_distance_across_A": 2.04, "interface_dipole_eV": 1.59}, "standard_errors": {}, "definitions": {"electron_barrier_eV": "The substrate's conduction edge less the Fermi level.", "hole_barrier_eV": "The Fermi level less the substrate's valence edge.", "work_of_separation_J_per_m2": "The energy to part the interface into two relaxed slabs, with the film still strained.", "shortest_distance_across_A": "The shortest distance between an atom of the substrate and one of the film.", "interface_dipole_eV": "How far joining raises the film's levels against the substrate's, from where a common vacuum level puts them."}, "search": ["the learned potential PET-MAD, with D3's dispersion, relaxed 32 placings of 2 pairs of endings, and has a work of separation of 2.84 J/m² for this one", "La₂O₃ ends, before relaxing and in one cell of its face, in O, La at 0.7 Å, O at 2.1 Å", "Mo₃Ga ends, before relaxing and in one cell of its face, in Mo₃, Ga at 0.7 Å, Mo₃ at 1.4 Å, Ga at 2.1 Å"], "other_endings": ["in the same DFT with Mo₃Ga ending in Ga, Mo₃ at 0.7 Å, Ga at 1.4 Å, Mo₃ at 2.1 Å, which ranks 0.59 J/m² behind: electron barrier 1.72 eV, hole barrier 3.56 eV, dipole +1.62 eV and work of separation 2.15 J/m², with a bare work function of 4.43 eV for Mo₃Ga and Mo–O nearest across (its joined cell's furthest atom, of Ga, moved 0.34 Å)"], "bonding": "shortest distance across 2.04 Å (Mo–O, the film's atom first); contacts within 1.17 times their covalent radii and 0.7 Å of both atoms' shortest: Mo–O 7.5 per nm² at 2.04 Å, Ga–La 2.5 per nm² at 3.26 Å, Mo–La 7.5 per nm² at 3.87–3.88 Å", "structure": {"cell_A": [[0.0, 6.797, 0.0], [-5.886, -3.398, 0.0], [0.0, 0.0, 44.8]], "symbols": "O La O La O O La O La O O La O La O O La O La O O La O La O O La O La O O La O La O O La O La O O La O La O Ga Mo Mo Mo Ga Mo Mo Mo Ga Mo Mo Mo Ga Mo Mo Mo Ga Mo Mo Mo Ga Mo Mo Mo Ga Mo Mo Mo Ga Mo Mo Mo Ga Mo Mo Mo", "substrate_atoms": 45, "positions_from_the_learned_potential_A": [[-3.93, 2.26, 7.08], [-1.96, 1.13, 7.71], [-3.92, 0.01, 9.25], [-3.93, 2.26, 10.74], [-1.96, 1.13, 11.41], [-3.92, 2.27, 13.18], [-1.96, 1.13, 13.84], [-3.92, 0.0, 15.33], [-3.92, 2.27, 16.82], [-1.96, 1.13, 17.48], [-3.92, 2.27, 19.25], [-1.97, 1.18, 19.89], [-4.0, -0.01, 21.47], [-3.92, 2.26, 23.32], [-1.93, 1.05, 23.59], [-0.0, 2.26, 7.08], [-3.93, 4.53, 7.71], [-5.88, -3.39, 9.25], [-0.0, 2.26, 10.74], [-3.92, 4.53, 11.41], [-0.0, 2.27, 13.18], [-3.92, -2.27, 13.84], [0.0, 0.0, 15.33], [-0.0, 2.27, 16.82], [-3.92, -2.27, 17.48], [-0.0, 2.27, 19.25], [-3.96, 4.5, 19.89], [-5.86, -3.32, 21.47], [-0.0, 2.26, 22.9], [-3.87, -2.21, 23.59], [-1.96, 5.66, 7.08], [-0.0, 4.53, 7.71], [-1.96, 3.4, 9.25], [-1.96, 5.66, 10.74], [-5.88, 1.13, 11.41], [-1.96, 5.66, 13.18], [-0.0, 4.53, 13.84], [-1.96, 3.4, 15.33], [-1.96, 5.66, 16.82], [-0.0, 4.53, 17.48], [-1.96, 5.66, 19.38], [-5.84, 1.12, 19.89], [-1.91, 3.34, 21.47], [-1.96, 5.66, 22.56], [-0.08, 4.55, 23.59], [-3.93, 2.27, 37.72], [-1.35, 1.34, 36.93], [-0.12, 3.89, 36.93], [-4.43, -1.84, 36.93], [-1.97, -1.14, 36.26], [-2.42, 3.04, 35.61], [-4.01, 0.57, 35.61], [-5.36, 3.18, 35.61], [-0.01, 2.26, 34.76], [-3.42, 4.81, 34.12], [-1.98, 0.55, 34.12], [-0.51, 4.83, 34.12], [-3.93, 2.26, 33.41], [-4.41, -0.28, 32.67], [-0.01, 0.55, 32.67], [-1.48, 3.13, 32.67], [-1.97, -1.13, 31.95], [-5.4, 1.42, 31.22], [-3.93, 3.96, 31.22], [-2.46, 1.42, 31.22], [-0.0, 2.27, 30.51], [-0.49, -0.27, 29.77], [-1.96, 3.96, 29.77], [-3.45, -0.28, 29.77], [-3.93, 2.27, 29.04], [-1.47, 1.44, 28.32], [-5.88, 0.56, 28.32], [-4.43, -1.99, 28.32], [-1.96, -1.13, 27.69], [-2.51, 3.16, 26.84], [-3.87, 0.59, 26.84], [-5.41, 3.05, 26.84], [-0.0, 2.26, 26.2], [-3.41, -1.78, 25.5], [-1.81, 0.45, 25.5], [-0.68, 4.73, 25.5]], "relaxed_positions_A": [[-3.93, 2.26, 7.08], [-1.96, 1.13, 7.71], [-3.92, 0.01, 9.25], [-3.93, 2.26, 10.74], [-1.96, 1.13, 11.41], [-3.92, 2.27, 13.18], [-1.96, 1.13, 13.84], [-3.92, 0.0, 15.33], [-3.92, 2.27, 16.82], [-1.96, 1.13, 17.48], [-3.92, 2.27, 19.23], [-1.97, 1.18, 19.93], [-4.01, -0.01, 21.42], [-3.93, 2.26, 23.34], [-1.93, 1.06, 23.53], [-0.0, 2.26, 7.08], [-3.93, 4.53, 7.71], [-5.88, -3.39, 9.25], [-0.0, 2.26, 10.74], [-3.92, 4.53, 11.41], [0.0, 2.27, 13.18], [-3.92, -2.27, 13.84], [0.0, 0.0, 15.33], [0.0, 2.27, 16.82], [-3.92, -2.27, 17.48], [0.0, 2.27, 19.23], [-3.96, 4.5, 19.93], [-5.85, -3.32, 21.42], [0.0, 2.27, 22.94], [-3.87, -2.2, 23.53], [-1.96, 5.66, 7.08], [-0.0, 4.53, 7.71], [-1.96, 3.4, 9.25], [-1.96, 5.66, 10.74], [-5.88, 1.13, 11.41], [-1.96, 5.66, 13.18], [0.0, 4.53, 13.84], [-1.96, 3.4, 15.33], [-1.96, 5.66, 16.82], [0.0, 4.53, 17.48], [-1.96, 5.66, 19.34], [-5.84, 1.12, 19.93], [-1.91, 3.33, 21.42], [-1.96, 5.67, 22.56], [-0.09, 4.54, 23.53], [-3.92, 2.27, 37.75], [-1.35, 1.34, 36.97], [-0.12, 3.88, 36.97], [-4.42, -1.84, 36.97], [-1.97, -1.14, 36.3], [-2.42, 3.04, 35.65], [-4.01, 0.56, 35.65], [-5.36, 3.18, 35.65], [-0.0, 2.26, 34.79], [-3.42, 4.81, 34.16], [-1.97, 0.54, 34.16], [-0.5, 4.83, 34.16], [-3.93, 2.26, 33.45], [-4.4, -0.29, 32.71], [-0.01, 0.55, 32.71], [-1.48, 3.12, 32.71], [-1.96, -1.14, 31.99], [-5.39, 1.42, 31.26], [-3.93, 3.95, 31.26], [-2.46, 1.42, 31.26], [-0.0, 2.26, 30.55], [-0.49, -0.28, 29.8], [-1.96, 3.96, 29.8], [-3.44, -0.29, 29.8], [-3.93, 2.26, 29.07], [-1.46, 1.45, 28.35], [-5.86, 0.54, 28.35], [-4.45, -2.0, 28.35], [-1.96, -1.14, 27.71], [-2.55, 3.14, 26.85], [-3.85, 0.61, 26.84], [-5.39, 3.01, 26.84], [0.0, 2.26, 26.2], [-3.37, -1.76, 25.46], [-1.79, 0.42, 25.47], [-0.72, 4.74, 25.46]], "largest_force_eV_per_A": 0.077}, "run_times": ["structure search with the learned potential PET-MAD and D3 (81 atoms): 140 s on 16 vCPUs (AMD EPYC).", "r²SCAN+rVV10 potentials and edges of a bulk crystal in our DFT code (5 atoms): 6 s on 16 vCPUs (AMD EPYC).", "HSE06 band edges of a bulk crystal in our DFT code (5 atoms): 7 s on 16 vCPUs (AMD EPYC).", "r²SCAN+rVV10 relaxation of a slab in our DFT code, 5 runs (36 to 81 atoms): 53 to 598 s each on 16 vCPUs (AMD EPYC, Intel Xeon).", "r²SCAN+rVV10 single point of a slab in our DFT code, 5 runs (36 to 81 atoms): 25 to 367 s each on 16 vCPUs (AMD EPYC, Intel Xeon)."]}